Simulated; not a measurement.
{"material": "Pnnm RuSb₂(110) on Pnma LaScO₃(100)", "family": "junctions of semiconductors and insulators", "design": {"substrate": "LaScO3", "film": "RuSb2", "fit": 1}, "method": "One abrupt interface between two stoichiometric slabs in vacuum, at 0 K, with the film strained to the substrate. Indices are on the axes of each space group's standard setting. Each crystal was relaxed beforehand in r²SCAN+rVV10 in VASP. The learned potential PET-MAD ranked its faces and endings, and with D3 chose the arrangement, and but for magnetic metals and some other magnets set the film's thinning and inner displacements and each slab's far face, which DFT holds as they are. r²SCAN+rVV10 in our DFT code (PAW, 480 eV, dipole correction) relaxed up to 6 Å on each side of the interface, and the same atoms of each slab alone, for up to three pairs of endings. The values are those of the pair with the highest work of separation less the cost of its two cuts, which is the potential's less what the bare slabs gain in DFT. Band edges are those of the unstrained bulk crystals in HSE06, plus any spin–orbit shift from r²SCAN in VASP, lined up by the atoms' potentials in each slab's middle, and followed to the interface along any field there.", "check_against_measurements": {"summary": "The valence offsets were compared with published measurements on 103 pairs, whatever face was measured, and the conduction offsets on 40, many of them derived from measured gaps. They were 0.91 and 0.93 eV off (root mean square). Half of the valence offsets were within 0.38 eV, but 19 missed by over 1 eV, and the worst by 3.9 eV. Sorted afterwards, those with a face that is said to be made neutral by a partly filled plane, or with a warning of a field, did no better than predicting no change, and those with a gap of over 6 eV were about 1.2 eV off. The work and the dipole are unchecked. About a fifth of the library was added after this comparison: most of its magnets, ordered alloys and semimetals, every crystal of over 24 atoms, and those with Pr, Nd or a noble gas.", "properties": {"valence offset": {"bar": "missed, with a mean error in a change of 0.92 eV, against a bar of 0.35 and 1.76 for predicting no change", "least_change_taken_as_resolved": "0.95 eV"}, "conduction offset": {"bar": "missed, with a mean error in a change of 0.70 eV, against a bar of 0.35 and 1.42 for predicting no change", "least_change_taken_as_resolved": "0.95 eV"}}}, "warnings": ["Nothing tests how far the two crystals would react in time, or whether this interface could be grown. Other faces, endings or oxygen contents can give very different values."], "caution": "Some of these results are doubtful; see the notes after them.", "substrate": {"formula": "LaScO3", "space_group": "Pnma", "lattice_lengths_A": [5.786, 8.083, 5.672], "face": "(100)", "cells_in_the_ending": 1, "outer_planes_before_relaxing": "O₂, LaSc₂O at 1.1 Å, LaO at 1.4 Å, O₂ at 2.4 Å", "on_the_relaxed_bare_face": "each element's outermost atom lies at a depth of 0.0 Å for O, 0.7 Å for La and 0.9 Å for Sc", "hse06_gap_eV": 5.84, "r2scan_rvv10_gap_without_spin_orbit_coupling_eV": 4.51, "spin_orbit_coupling_included": true, "bare_ionisation_energy_eV": 6.97, "bare_electron_affinity_eV": 1.13}, "film": {"formula": "RuSb2", "space_group": "Pnnm", "lattice_lengths_A": [5.96, 6.696, 3.201], "face": "(110)", "cells_in_the_ending": 1, "outer_planes_before_relaxing": "Sb, Sb at 1.3 Å, Ru₂ at 2.0 Å, Sb at 2.8 Å", "on_the_relaxed_bare_face": "each element's outermost atom lies at a depth of 0.0 Å for Sb and 2.0 Å for Ru", "note": "The lattice lengths are the unstrained crystal's, and the bare levels the strained film's.", "hse06_gap_eV": 0.52, "r2scan_rvv10_gap_without_spin_orbit_coupling_eV": 0.17, "spin_orbit_coupling_included": true, "bare_ionisation_energy_eV": 4.99, "bare_electron_affinity_eV": 4.46}, "fit": "3 cells of RuSb₂(110) on 2 of LaScO₃(100), with [001] along [01-1], in 91.7 Å² and 230 atoms; the film is strained by +3.7% and +2.7% in the plane and −1.1% along its normal", "values": {"valence_offset_eV": 2.91, "conduction_offset_eV": -2.41, "work_of_separation_J_per_m2": 0.65, "shortest_distance_across_A": 2.12, "interface_dipole_eV": 0.93, "alignment": "straddling (type I), with the lower conduction edge in RuSb₂ and the higher valence edge in RuSb₂"}, "standard_errors": {}, "definitions": {"valence_offset_eV": "The film's valence edge less the substrate's.", "conduction_offset_eV": "The film's conduction edge less the substrate's.", "work_of_separation_J_per_m2": "The energy to part the interface into two relaxed slabs, with the film still strained.", "shortest_distance_across_A": "The shortest distance between an atom of the substrate and one of the film.", "interface_dipole_eV": "How far joining raises the film's levels against the substrate's, from where a common vacuum level puts them."}, "search": ["the learned potential PET-MAD, with D3's dispersion, relaxed 32 placings, and has a work of separation of 0.76 J/m² for this one", "LaScO₃ ends, before relaxing and in one cell of its face, in O₂, LaSc₂O at 1.1 Å, LaO at 1.4 Å, O₂ at 2.4 Å", "RuSb₂ ends, before relaxing and in one cell of its face, in Sb, Sb at 1.3 Å, Ru₂ at 2.0 Å, Sb at 2.8 Å"], "other_endings": [], "bonding": "shortest distance across 2.12 Å (Sb–O, the film's atom first); contacts within 1.17 times their covalent radii and 0.7 Å of both atoms' shortest: Sb–O 2.2 per nm² at 2.12–2.15 Å, Sb–Sc 3.3 per nm² at 3.13–3.35 Å, Sb–La 2.2 per nm² at 3.38–3.39 Å", "structure": {"cell_A": [[5.672, 8.083, 0.0], [-5.672, 8.083, 0.0], [0.0, 0.0, 56.0]], "symbols": "O O La O Sc Sc O La O O O O La O Sc Sc O La O O O O La O Sc Sc O La O O O O La O Sc Sc O La O O O O La O Sc Sc O La O O O O La O Sc Sc O La O O O O La O Sc Sc O La O O O O La O Sc Sc O La O O O O La O Sc Sc O La O O O O La O Sc Sc O La O O O O La O Sc Sc O La O O O O La O Sc Sc O La O O O O La O Sc Sc O La O O O O La O Sc Sc O La O O Sb Sb Ru Ru Sb Sb Sb Sb Ru Ru Sb Sb Sb Sb Ru Ru Sb Sb Sb Sb Ru Ru Sb Sb Sb Sb Ru Ru Sb Sb Sb Sb Ru Ru Sb Sb Sb Sb Ru Ru Sb Sb Sb Sb Ru Ru Sb Sb Sb Sb Ru Ru Sb Sb Sb Sb Ru Ru Sb Sb Sb Sb Ru Ru Sb Sb Sb Sb Ru Ru Sb Sb Sb Sb Ru Ru Sb Sb Sb Sb Ru Ru Sb Sb Sb Sb Ru Ru Sb Sb", "substrate_atoms": 140, "positions_from_the_learned_potential_A": [[-1.95, 12.01, 7.13], [-1.95, 8.2, 7.13], [2.95, 6.07, 7.85], [0.51, 2.02, 7.76], [5.5, 8.18, 8.07], [-0.17, 3.95, 8.07], [-0.4, 14.15, 8.15], [-2.87, 10.11, 8.16], [1.64, 4.44, 9.16], [1.64, 7.68, 9.16], [-1.12, 11.72, 9.78], [-1.11, 8.48, 9.78], [0.1, 6.06, 10.61], [-3.4, 10.1, 10.68], [-2.86, 8.09, 10.87], [2.81, 4.03, 10.87], [3.38, 6.06, 11.0], [-0.05, 10.1, 11.18], [1.16, 4.47, 12.07], [1.16, 7.66, 12.07], [-1.68, 11.7, 12.6], [-1.68, 8.51, 12.6], [2.77, 6.06, 13.53], [0.56, 2.02, 13.59], [0.0, 0.0, 13.78], [0.0, 4.04, 13.78], [-0.56, 14.14, 13.97], [-2.77, 10.1, 14.03], [1.68, 4.47, 14.96], [1.68, 7.66, 14.96], [-1.16, 11.7, 15.49], [-1.16, 8.51, 15.49], [0.06, 6.06, 16.42], [-3.4, 10.1, 16.49], [-2.84, 8.08, 16.67], [2.84, 4.04, 16.67], [3.4, 6.06, 16.86], [-0.06, 10.1, 16.93], [1.16, 4.47, 17.85], [1.16, 7.66, 17.85], [-1.68, 11.7, 18.39], [-1.68, 8.51, 18.39], [2.77, 6.06, 19.31], [0.56, 2.02, 19.38], [0.0, 0.0, 19.57], [0.0, 4.04, 19.57], [-0.56, 14.14, 19.75], [-2.77, 10.1, 19.82], [1.68, 4.47, 20.75], [1.68, 7.66, 20.75], [-1.17, 11.7, 21.26], [-1.17, 8.51, 21.26], [0.06, 6.04, 22.24], [-3.39, 10.09, 22.25], [-2.84, 8.11, 22.43], [-2.83, 12.1, 22.45], [3.35, 6.05, 22.66], [-0.07, 10.09, 22.68], [1.08, 4.29, 23.52], [1.16, 7.74, 23.62], [-1.67, 11.66, 24.17], [-1.68, 8.5, 24.2], [2.79, 6.03, 25.13], [0.35, 2.01, 25.2], [-5.57, 7.99, 25.3], [0.11, 4.1, 25.32], [-0.58, 14.13, 25.33], [-2.99, 10.12, 25.63], [1.93, 4.19, 26.17], [1.68, 7.7, 26.57], [-1.95, 3.93, 7.13], [3.72, 8.2, 7.13], [-2.72, 6.07, 7.85], [0.51, 10.11, 7.76], [-0.17, 8.18, 8.07], [-0.17, 12.03, 8.07], [-0.4, 6.06, 8.15], [2.81, 10.11, 8.16], [1.64, 12.53, 9.16], [-4.04, 7.68, 9.16], [-1.12, 3.64, 9.78], [4.56, 8.48, 9.78], [0.1, 14.15, 10.61], [2.28, 10.1, 10.68], [2.81, 8.09, 10.87], [2.81, 12.12, 10.87], [-2.3, 6.06, 11.0], [-0.05, 2.02, 11.18], [1.16, 12.55, 12.07], [-4.52, 7.66, 12.07], [-1.68, 3.61, 12.6], [3.99, 8.51, 12.6], [-2.9, 6.06, 13.53], [0.56, 10.1, 13.59], [0.0, 8.08, 13.78], [0.0, 12.12, 13.78], [-0.56, 6.06, 13.97], [2.9, 10.1, 14.03], [1.68, 12.55, 14.96], [-3.99, 7.66, 14.96], [-1.16, 3.61, 15.49], [4.52, 8.51, 15.49], [0.06, 14.14, 16.42], [2.27, 10.1, 16.49], [2.84, 8.08, 16.67], [-2.84, 4.04, 16.67], [-2.27, 6.06, 16.86], [-0.06, 2.02, 16.93], [1.16, 12.55, 17.85], [-4.52, 7.66, 17.85], [-1.68, 3.61, 18.39], [3.99, 8.51, 18.39], [-2.9, 6.06, 19.31], [0.56, 10.1, 19.38], [0.0, 8.08, 19.57], [0.0, 12.12, 19.57], [-0.56, 6.06, 19.75], [2.9, 10.1, 19.82], [1.68, 12.55, 20.75], [-3.99, 7.66, 20.75], [-1.16, 3.61, 21.27], [4.52, 8.48, 21.3], [0.02, 14.16, 22.17], [2.31, 10.1, 22.27], [2.84, 8.08, 22.47], [2.83, 12.12, 22.43], [-2.3, 6.07, 22.61], [-0.07, 2.04, 22.72], [1.08, 12.5, 23.5], [-4.57, 7.72, 23.58], [-1.73, 3.64, 24.21], [3.93, 8.48, 24.29], [-2.75, 6.14, 25.0], [0.55, 10.1, 25.1], [0.05, 8.02, 25.29], [0.04, 12.2, 25.17], [-0.41, 6.04, 25.06], [2.81, 10.16, 25.53], [1.91, 12.43, 26.18], [-3.82, 7.95, 26.28], [1.46, 13.26, 48.87], [4.94, 8.75, 47.82], [-1.37, 3.13, 47.11], [-0.53, 12.65, 47.22], [1.66, 11.08, 46.41], [-0.02, 14.3, 45.16], [-0.5, 2.51, 44.76], [1.58, 11.14, 43.51], [0.87, 13.65, 42.76], [3.71, 9.61, 42.76], [-1.72, 13.47, 42.0], [-1.5, 3.23, 40.74], [1.79, 12.99, 40.37], [-1.77, 13.52, 39.11], [-0.58, 2.56, 38.36], [0.37, 11.99, 38.36], [2.5, 10.47, 37.6], [0.83, 13.69, 36.34], [4.12, 7.29, 35.97], [2.46, 10.52, 34.71], [1.75, 13.03, 33.96], [4.59, 8.99, 33.96], [-0.85, 12.85, 33.2], [-0.61, 2.6, 31.95], [2.67, 12.32, 31.62], [-1.0, 12.94, 30.36], [4.01, 7.37, 29.61], [1.22, 11.37, 29.62], [3.38, 9.95, 28.83], [1.13, 13.35, 27.92], [-0.43, 10.57, 48.87], [3.05, 6.06, 47.82], [2.41, 8.52, 47.11], [-2.42, 9.96, 47.22], [-0.23, 8.38, 46.41], [-1.91, 11.61, 45.16], [3.28, 7.9, 44.76], [-0.31, 8.45, 43.51], [-1.02, 10.96, 42.76], [1.82, 6.92, 42.76], [-3.61, 10.78, 42.0], [2.28, 8.62, 40.74], [-0.1, 10.29, 40.37], [-3.66, 10.83, 39.11], [3.2, 7.95, 38.36], [-1.53, 9.3, 38.36], [0.61, 7.77, 37.6], [-1.06, 11.0, 36.34], [2.23, 4.59, 35.97], [0.56, 7.82, 34.71], [-0.14, 10.33, 33.96], [2.69, 6.29, 33.96], [-2.74, 10.15, 33.2], [3.15, 7.98, 31.95], [0.81, 9.69, 31.62], [-2.8, 10.23, 30.28], [2.09, 4.69, 29.53], [-0.5, 8.89, 29.55], [1.53, 7.29, 28.65], [-0.67, 10.83, 27.93], [-2.32, 7.87, 48.87], [1.16, 3.36, 47.82], [0.52, 5.82, 47.11], [-4.31, 7.26, 47.22], [-2.12, 5.69, 46.41], [-3.81, 8.91, 45.16], [1.39, 5.21, 44.76], [-2.2, 5.75, 43.51], [-2.91, 8.26, 42.76], [-0.07, 4.22, 42.76], [-5.51, 8.08, 42.0], [0.39, 5.92, 40.74], [-1.99, 7.6, 40.37], [-5.55, 8.13, 39.11], [1.31, 5.25, 38.36], [-3.42, 6.6, 38.36], [-1.29, 5.08, 37.6], [-2.95, 8.3, 36.34], [0.34, 1.9, 35.97], [-1.33, 5.13, 34.71], [-2.03, 7.64, 33.96], [0.8, 3.6, 33.96], [-4.63, 7.46, 33.2], [1.22, 5.31, 31.89], [-1.17, 7.02, 31.43], [-4.68, 7.51, 30.33], [0.27, 1.96, 29.64], [-2.7, 5.74, 29.58], [-0.52, 4.4, 28.59], [-1.74, 7.39, 27.89]], "relaxed_positions_A": [[-1.95, 12.01, 7.13], [-1.95, 8.2, 7.13], [2.95, 6.07, 7.85], [0.51, 2.02, 7.76], [5.5, 8.18, 8.07], [-0.17, 3.95, 8.07], [-0.4, 14.15, 8.15], [-2.87, 10.11, 8.16], [1.64, 4.44, 9.16], [1.64, 7.68, 9.16], [-1.12, 11.72, 9.78], [-1.11, 8.48, 9.78], [0.1, 6.06, 10.61], [-3.4, 10.1, 10.68], [-2.86, 8.09, 10.87], [2.81, 4.03, 10.87], [3.38, 6.06, 11.0], [-0.05, 10.1, 11.18], [1.16, 4.47, 12.07], [1.16, 7.66, 12.07], [-1.68, 11.7, 12.6], [-1.68, 8.51, 12.6], [2.77, 6.06, 13.53], [0.56, 2.02, 13.59], [0.0, 0.0, 13.78], [0.0, 4.04, 13.78], [-0.56, 14.14, 13.97], [-2.77, 10.1, 14.03], [1.68, 4.47, 14.96], [1.68, 7.66, 14.96], [-1.16, 11.7, 15.49], [-1.16, 8.51, 15.49], [0.06, 6.06, 16.42], [-3.4, 10.1, 16.49], [-2.84, 8.08, 16.67], [2.84, 4.04, 16.67], [3.4, 6.06, 16.86], [-0.06, 10.1, 16.93], [1.16, 4.47, 17.85], [1.16, 7.66, 17.85], [-1.68, 11.7, 18.39], [-1.68, 8.51, 18.39], [2.77, 6.06, 19.31], [0.56, 2.02, 19.38], [0.0, 0.0, 19.57], [0.0, 4.04, 19.57], [-0.56, 14.14, 19.75], [-2.77, 10.1, 19.82], [1.68, 4.47, 20.75], [1.68, 7.66, 20.75], [-1.16, 11.7, 21.26], [-1.16, 8.52, 21.26], [0.08, 6.04, 22.26], [-3.38, 10.09, 22.28], [-2.83, 8.1, 22.42], [-2.83, 12.11, 22.44], [3.33, 6.05, 22.64], [-0.06, 10.08, 22.71], [1.11, 4.28, 23.53], [1.18, 7.76, 23.65], [-1.66, 11.67, 24.15], [-1.66, 8.48, 24.18], [2.79, 6.02, 25.12], [0.36, 2.0, 25.18], [-5.56, 8.0, 25.3], [0.12, 4.09, 25.35], [-0.56, 14.14, 25.23], [-2.97, 10.12, 25.54], [1.93, 4.19, 26.19], [1.66, 7.63, 26.64], [-1.95, 3.93, 7.13], [3.72, 8.2, 7.13], [-2.72, 6.07, 7.85], [0.51, 10.11, 7.76], [-0.17, 8.18, 8.07], [-0.17, 12.03, 8.07], [-0.4, 6.06, 8.15], [2.81, 10.11, 8.16], [1.64, 12.53, 9.16], [-4.04, 7.68, 9.16], [-1.12, 3.64, 9.78], [4.56, 8.48, 9.78], [0.1, 14.15, 10.61], [2.28, 10.1, 10.68], [2.81, 8.09, 10.87], [2.81, 12.12, 10.87], [-2.3, 6.06, 11.0], [-0.05, 2.02, 11.18], [1.16, 12.55, 12.07], [-4.52, 7.66, 12.07], [-1.68, 3.61, 12.6], [3.99, 8.51, 12.6], [-2.9, 6.06, 13.53], [0.56, 10.1, 13.59], [0.0, 8.08, 13.78], [0.0, 12.12, 13.78], [-0.56, 6.06, 13.97], [2.9, 10.1, 14.03], [1.68, 12.55, 14.96], [-3.99, 7.66, 14.96], [-1.16, 3.61, 15.49], [4.52, 8.51, 15.49], [0.06, 14.14, 16.42], [2.27, 10.1, 16.49], [2.84, 8.08, 16.67], [-2.84, 4.04, 16.67], [-2.27, 6.06, 16.86], [-0.06, 2.02, 16.93], [1.16, 12.55, 17.85], [-4.52, 7.66, 17.85], [-1.68, 3.61, 18.39], [3.99, 8.51, 18.39], [-2.9, 6.06, 19.31], [0.56, 10.1, 19.38], [0.0, 8.08, 19.57], [0.0, 12.12, 19.57], [-0.56, 6.06, 19.75], [2.9, 10.1, 19.82], [1.68, 12.55, 20.75], [-3.99, 7.66, 20.75], [-1.16, 3.61, 21.27], [4.53, 8.47, 21.3], [0.02, 14.16, 22.19], [2.31, 10.1, 22.29], [2.85, 8.09, 22.48], [2.84, 12.12, 22.43], [-2.3, 6.06, 22.58], [-0.06, 2.04, 22.74], [1.1, 12.46, 23.5], [-4.54, 7.73, 23.59], [-1.72, 3.65, 24.22], [3.94, 8.49, 24.3], [-2.73, 6.12, 24.98], [0.49, 10.09, 25.2], [0.06, 7.99, 25.32], [0.05, 12.22, 25.17], [-0.38, 6.02, 25.01], [2.79, 10.18, 25.55], [1.87, 12.45, 26.18], [-3.8, 7.96, 26.31], [1.4, 13.3, 48.85], [4.88, 8.79, 47.8], [-1.43, 3.17, 47.09], [-0.6, 12.69, 47.19], [1.6, 11.11, 46.39], [-0.09, 14.34, 45.13], [-0.56, 2.55, 44.73], [1.51, 11.18, 43.49], [0.81, 13.69, 42.74], [3.64, 9.65, 42.74], [-1.79, 13.51, 41.98], [-1.56, 3.26, 40.72], [1.73, 13.02, 40.35], [-1.83, 13.56, 39.09], [-0.64, 2.6, 38.33], [0.3, 12.03, 38.33], [2.43, 10.5, 37.58], [0.77, 13.73, 36.32], [4.06, 7.32, 35.95], [2.39, 10.55, 34.68], [1.69, 13.06, 33.93], [4.52, 9.02, 33.93], [-0.91, 12.88, 33.17], [-0.69, 2.64, 31.95], [2.61, 12.38, 31.59], [-1.09, 12.99, 30.3], [3.98, 7.42, 29.62], [1.21, 11.37, 29.6], [3.33, 9.9, 28.87], [1.08, 13.42, 27.93], [-0.49, 10.6, 48.85], [2.99, 6.09, 47.8], [2.35, 8.55, 47.09], [-2.49, 9.99, 47.19], [-0.29, 8.42, 46.39], [-1.98, 11.64, 45.13], [3.22, 7.94, 44.73], [-0.38, 8.48, 43.49], [-1.08, 10.99, 42.74], [1.75, 6.95, 42.74], [-3.68, 10.81, 41.98], [2.22, 8.65, 40.72], [-0.16, 10.33, 40.35], [-3.72, 10.87, 39.09], [3.14, 7.99, 38.33], [-1.59, 9.34, 38.33], [0.54, 7.81, 37.58], [-1.12, 11.03, 36.32], [2.17, 4.63, 35.95], [0.5, 7.86, 34.68], [-0.21, 10.37, 33.93], [2.63, 6.33, 33.93], [-2.8, 10.19, 33.17], [3.08, 8.01, 31.94], [0.73, 9.72, 31.59], [-2.9, 10.29, 30.26], [1.99, 4.74, 29.52], [-0.6, 8.94, 29.51], [1.46, 7.31, 28.73], [-0.62, 10.83, 27.89], [-2.38, 7.91, 48.85], [1.1, 3.4, 47.8], [0.46, 5.86, 47.09], [-4.38, 7.3, 47.19], [-2.18, 5.73, 46.39], [-3.87, 8.95, 45.13], [1.33, 5.24, 44.73], [-2.27, 5.79, 43.49], [-2.97, 8.3, 42.74], [-0.14, 4.26, 42.74], [-5.57, 8.12, 41.98], [0.33, 5.96, 40.72], [-2.06, 7.64, 40.35], [-5.61, 8.17, 39.09], [1.25, 5.29, 38.33], [-3.48, 6.64, 38.33], [-1.35, 5.11, 37.58], [-3.01, 8.34, 36.32], [0.27, 1.94, 35.95], [-1.39, 5.16, 34.68], [-2.1, 7.67, 33.93], [0.74, 3.63, 33.93], [-4.69, 7.49, 33.17], [1.15, 5.36, 31.88], [-1.25, 7.08, 31.43], [-4.75, 7.56, 30.29], [0.18, 1.98, 29.66], [-2.71, 5.8, 29.54], [-0.56, 4.4, 28.61], [-1.82, 7.44, 27.81]], "largest_force_eV_per_A": 0.051}, "notes_on_the_results": {"warnings": ["Alone, the slab of RuSb₂ has states deep in its gap, as a face that isn't fully reconstructed does. Its bare levels, the dipole and the work may therefore be far from a real surface's, and so may the line-up where the crystals hardly bond.", "The joined cell has next to no gap in r²SCAN, so the offsets depend on how the states there are filled."]}, "run_times": ["structure search with the learned potential PET-MAD and D3 (230 atoms): 599 s on 16 vCPUs (AMD EPYC).", "r²SCAN+rVV10 potentials and edges of a bulk crystal in our DFT code, 2 runs (6 to 20 atoms): 5 to 11 s each on 16 vCPUs (AMD EPYC).", "HSE06 band edges of a bulk crystal in our DFT code (20 atoms): 10 s on 60 vCPUs (AMD EPYC).", "HSE06 band edges of a bulk crystal in our DFT code (6 atoms): 38 s on 16 vCPUs (Intel Xeon).", "r²SCAN+rVV10 relaxation of a slab in our DFT code, 3 runs (90 to 230 atoms): 107 to 1,978 s each on 16 vCPUs (AMD EPYC, Intel Xeon).", "r²SCAN+rVV10 single point of a slab in our DFT code, 3 runs (90 to 230 atoms): 71 to 312 s each on 16 vCPUs (Intel Xeon)."]}